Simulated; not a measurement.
{"series": "Pt clusters on Ru(0001), with a quarter layer of O in hcp hollows (2×2)", "what_changes": "the number of atoms", "about": "These values are gathered from the members' own records, and the series may have further members that aren't given here. A pair of members is compared in the methods that have both. The methods disagree on it if two put it in opposite orders, each by more than any stated margin, and it's otherwise too close to tell if one is within that margin. Signs are counted likewise. A percentage is null where the mean size is within the margin. Agreement between methods doesn't show that they're right.", "quantities": [{"quantity": "heaped less flat, for the whole cluster (positive if flat is lower), in eV", "methods_and_checks": ["Slab DFT in our DFT code, on the lowest flat and heaped clusters that a search with learned potentials and DFT found. Each semilocal method relaxed those, and any hybrid's or VASP's values are single points. A positive binding is a gain. One that breaks or much stretches a bond of the slab counts as reacted, and is used only where no other was found, or where most clusters react. A cluster is heaped if an atom sits on top of others, or stands over 1.2 Å above one and clearly further from the slab, so an upright one counts. Any other is called flat, and can be tilted, puckered or even three-dimensional. Either may be a saddle. This method missed our own marks against measurements. In r²SCAN+rVV10, dimers' binding on metals had a median error of 47% (0.09 eV; always guessing the measured median gives 34%), too strong in 6 of 14, with the right sign in 10 of 11 changes over 0.1 eV. Lone atoms' binding, nearly all on metals, had a median error of 26% (0.53 eV; always guessing the measured median gives 15%), too strong in 21 of 26, with the right sign in 48 of 62 changes over 0.1 eV. Whether the flat cluster of six is the lower gave the observed wetting in 50 of 59 pairs, and wrongly said 'wets' in 9 and 'does not wet' in 0, while guessing that metals alone are wetted gets 50. No nitride, silica or passivated face was among these. The search can miss a form's lowest cluster, and the slab, its mesh or a sheet's cell can be too small. A search of twice the effort from another seed, on 25 random pairs whose surface mostly stays intact, ended over 0.1 eV lower for 8 of 129 structures and as much higher for 1 (by at most 1.2 eV, or 11% of that one's binding against free atoms). It found 6 forms that the first hadn't, and missed 3. With a denser mesh (and a metal one layer thicker) or a wider sheet, the binding per atom of 12 clusters of four against free atoms moved by at most 0.09 eV (2%). Heaped less flat moved by at most 0.11 eV (10% of its mean size), but for one case whose new search missed the lowest heap, by 2.0 eV."], "members": [{"member": "2 atoms", "note": "Its own record lists doubts.", "r²SCAN+rVV10": 2.48, "RPBE": 1.72, "PBEsol": 2.38}, {"member": "3 atoms", "note": "Its own record lists doubts.", "r²SCAN+rVV10": 1.39, "RPBE": 0.86, "PBEsol": 1.39}, {"member": "4 atoms", "note": "Its own record lists doubts.", "r²SCAN+rVV10": 0.73, "RPBE": 0.52, "PBEsol": 0.44}, {"member": "5 atoms", "note": "A reacted structure lies 0.5 eV lower in r²SCAN+rVV10. Its own record lists doubts.", "r²SCAN+rVV10": 0.6, "RPBE": 0.18, "PBEsol": 0.48}, {"member": "6 atoms", "note": "A reacted structure lies 0.6 eV lower in r²SCAN+rVV10. Its own record lists doubts.", "r²SCAN+rVV10": 0.6, "RPBE": 0.13, "PBEsol": 0.61}], "agreement": {"margin": 0.05, "all methods": {"on_each_member's_sign": {"agree": 5, "disagree": 0}, "on_each_pair's_order": {"agree": 7, "disagree": 1, "too_close_to_tell": 2}}, "RPBE against r²SCAN+rVV10": {"on_each_member's_sign": {"agree": 5, "disagree": 0}, "on_each_pair's_order": {"agree": 9, "disagree": 0, "too_close_to_tell": 1}, "mean_difference": -0.478, "mean_absolute_difference_as_percent_of_the_mean_size": 41.2, "mean_absolute_difference_in_changes_between_members_as_percent_of_their_mean_size": 26.6}, "PBEsol against r²SCAN+rVV10": {"on_each_member's_sign": {"agree": 5, "disagree": 0}, "on_each_pair's_order": {"agree": 7, "disagree": 1, "too_close_to_tell": 2}, "mean_difference": -0.1, "mean_absolute_difference_as_percent_of_the_mean_size": 9.0, "mean_absolute_difference_in_changes_between_members_as_percent_of_their_mean_size": 15.8}}}, {"quantity": "binding of the last atom, against a lone adatom, in eV", "methods_and_checks": ["Slab DFT in our DFT code, on the lowest flat and heaped clusters that a search with learned potentials and DFT found. Each semilocal method relaxed those, and any hybrid's or VASP's values are single points. A positive binding is a gain. One that breaks or much stretches a bond of the slab counts as reacted, and is used only where no other was found, or where most clusters react. A cluster is heaped if an atom sits on top of others, or stands over 1.2 Å above one and clearly further from the slab, so an upright one counts. Any other is called flat, and can be tilted, puckered or even three-dimensional. Either may be a saddle. This method missed our own marks against measurements. In r²SCAN+rVV10, dimers' binding on metals had a median error of 47% (0.09 eV; always guessing the measured median gives 34%), too strong in 6 of 14, with the right sign in 10 of 11 changes over 0.1 eV. Lone atoms' binding, nearly all on metals, had a median error of 26% (0.53 eV; always guessing the measured median gives 15%), too strong in 21 of 26, with the right sign in 48 of 62 changes over 0.1 eV. Whether the flat cluster of six is the lower gave the observed wetting in 50 of 59 pairs, and wrongly said 'wets' in 9 and 'does not wet' in 0, while guessing that metals alone are wetted gets 50. No nitride, silica or passivated face was among these. The search can miss a form's lowest cluster, and the slab, its mesh or a sheet's cell can be too small. A search of twice the effort from another seed, on 25 random pairs whose surface mostly stays intact, ended over 0.1 eV lower for 8 of 129 structures and as much higher for 1 (by at most 1.2 eV, or 11% of that one's binding against free atoms). It found 6 forms that the first hadn't, and missed 3. With a denser mesh (and a metal one layer thicker) or a wider sheet, the binding per atom of 12 clusters of four against free atoms moved by at most 0.09 eV (2%). Heaped less flat moved by at most 0.11 eV (10% of its mean size), but for one case whose new search missed the lowest heap, by 2.0 eV."], "members": [{"member": "2 atoms", "note": "Its own record lists doubts.", "r²SCAN+rVV10": 0.26, "RPBE": 0.06, "PBEsol": 0.36}, {"member": "3 atoms", "note": "Its own record lists doubts.", "r²SCAN+rVV10": 0.72, "RPBE": 0.53, "PBEsol": 0.74}, {"member": "4 atoms", "note": "Its own record lists doubts.", "r²SCAN+rVV10": 0.51, "RPBE": 0.45, "PBEsol": 0.44}, {"member": "5 atoms", "note": "A reacted structure lies 0.5 eV lower in r²SCAN+rVV10. Its own record lists doubts.", "r²SCAN+rVV10": 0.53, "RPBE": 0.12, "PBEsol": 0.69}, {"member": "6 atoms", "note": "A reacted structure lies 0.6 eV lower in r²SCAN+rVV10. Its own record lists doubts.", "r²SCAN+rVV10": 0.59, "RPBE": 0.31, "PBEsol": 0.7}], "agreement": {"margin": 0.05, "all methods": {"on_each_member's_sign": {"agree": 5, "disagree": 0}, "on_each_pair's_order": {"agree": 5, "disagree": 2, "too_close_to_tell": 3}}, "RPBE against r²SCAN+rVV10": {"on_each_member's_sign": {"agree": 5, "disagree": 0}, "on_each_pair's_order": {"agree": 8, "disagree": 1, "too_close_to_tell": 1}, "mean_difference": -0.228, "mean_absolute_difference_as_percent_of_the_mean_size": 43.7, "mean_absolute_difference_in_changes_between_members_as_percent_of_their_mean_size": 79.0}, "PBEsol against r²SCAN+rVV10": {"on_each_member's_sign": {"agree": 5, "disagree": 0}, "on_each_pair's_order": {"agree": 6, "disagree": 0, "too_close_to_tell": 4}, "mean_difference": 0.064, "mean_absolute_difference_as_percent_of_the_mean_size": 17.6, "mean_absolute_difference_in_changes_between_members_as_percent_of_their_mean_size": 55.0}}}, {"quantity": "energy per atom over the bulk metal, in eV", "methods_and_checks": ["Slab DFT in our DFT code, on the lowest flat and heaped clusters that a search with learned potentials and DFT found. Each semilocal method relaxed those, and any hybrid's or VASP's values are single points. A positive binding is a gain. One that breaks or much stretches a bond of the slab counts as reacted, and is used only where no other was found, or where most clusters react. A cluster is heaped if an atom sits on top of others, or stands over 1.2 Å above one and clearly further from the slab, so an upright one counts. Any other is called flat, and can be tilted, puckered or even three-dimensional. Either may be a saddle. This method missed our own marks against measurements. In r²SCAN+rVV10, dimers' binding on metals had a median error of 47% (0.09 eV; always guessing the measured median gives 34%), too strong in 6 of 14, with the right sign in 10 of 11 changes over 0.1 eV. Lone atoms' binding, nearly all on metals, had a median error of 26% (0.53 eV; always guessing the measured median gives 15%), too strong in 21 of 26, with the right sign in 48 of 62 changes over 0.1 eV. Whether the flat cluster of six is the lower gave the observed wetting in 50 of 59 pairs, and wrongly said 'wets' in 9 and 'does not wet' in 0, while guessing that metals alone are wetted gets 50. No nitride, silica or passivated face was among these. The search can miss a form's lowest cluster, and the slab, its mesh or a sheet's cell can be too small. A search of twice the effort from another seed, on 25 random pairs whose surface mostly stays intact, ended over 0.1 eV lower for 8 of 129 structures and as much higher for 1 (by at most 1.2 eV, or 11% of that one's binding against free atoms). It found 6 forms that the first hadn't, and missed 3. With a denser mesh (and a metal one layer thicker) or a wider sheet, the binding per atom of 12 clusters of four against free atoms moved by at most 0.09 eV (2%). Heaped less flat moved by at most 0.11 eV (10% of its mean size), but for one case whose new search missed the lowest heap, by 2.0 eV."], "members": [{"member": "2 atoms", "note": "Its own record lists doubts.", "r²SCAN+rVV10": 1.09, "RPBE": 0.88, "PBEsol": 1.1}, {"member": "3 atoms", "note": "Its own record lists doubts.", "r²SCAN+rVV10": 0.89, "RPBE": 0.71, "PBEsol": 0.91}, {"member": "4 atoms", "note": "Its own record lists doubts.", "r²SCAN+rVV10": 0.85, "RPBE": 0.65, "PBEsol": 0.89}, {"member": "5 atoms", "note": "A reacted structure lies 0.5 eV lower in r²SCAN+rVV10. Its own record lists doubts.", "r²SCAN+rVV10": 0.81, "RPBE": 0.68, "PBEsol": 0.83}, {"member": "6 atoms", "note": "A reacted structure lies 0.6 eV lower in r²SCAN+rVV10. Its own record lists doubts.", "r²SCAN+rVV10": 0.78, "RPBE": 0.67, "PBEsol": 0.79}], "agreement": {"margin": 0.04, "all methods": {"on_each_member's_sign": {"agree": 5, "disagree": 0}, "on_each_pair's_order": {"agree": 4, "disagree": 0, "too_close_to_tell": 6}}, "RPBE against r²SCAN+rVV10": {"on_each_member's_sign": {"agree": 5, "disagree": 0}, "on_each_pair's_order": {"agree": 4, "disagree": 0, "too_close_to_tell": 6}, "mean_difference": -0.166, "mean_absolute_difference_as_percent_of_the_mean_size": 18.8, "mean_absolute_difference_in_changes_between_members_as_percent_of_their_mean_size": 38.6}, "PBEsol against r²SCAN+rVV10": {"on_each_member's_sign": {"agree": 5, "disagree": 0}, "on_each_pair's_order": {"agree": 7, "disagree": 0, "too_close_to_tell": 3}, "mean_difference": 0.02, "mean_absolute_difference_as_percent_of_the_mean_size": 2.3, "mean_absolute_difference_in_changes_between_members_as_percent_of_their_mean_size": 10.0}}}]}